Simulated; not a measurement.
{"property": "how strain changes a point defect's energies", "host": "wurtzite AlN", "formula": "AlN", "defect": "O on a site of N paired with Y on a site of Al", "symbol": "O_N–Y_Al", "method": "Plane-wave PAW DFT, in a supercell of 160 sites with one k-point away from Γ, Gaussian smearing of 0.01 eV and no symmetry, at 0 K and without vibrations, dispersion or spin–orbit coupling. Each charge starts from its own lowest site, structure and spin, which a search of many sites, rebonded shapes and random moves had found in r²SCAN and HSE06, without strain and with an older build. HSE06 relaxed the atoms to 0.005 eV/Å without strain, and to 0.01 at each strain of the series. DD-r²SCAN and r²SCAN each moved the atoms again, without strain. Each method has its own lattice and elastic constants, and its cutoff's middle is 510 eV in HSE06, 570 eV in DD-r²SCAN and 570 eV in r²SCAN. DD-r²SCAN is a dielectric-dependent global hybrid on r²SCAN, whose 23.6% of exact exchange is the inverse of r²SCAN's optical permittivity. G₀W₀ gives only the slope of the host's gap, on r²SCAN's orbitals and lattice and among 6×6×2 k-points, and warned that its gap or screening isn't converged. Each relaxed cell was searched for lower electronic states. A strained one starts from the unstrained structure and magnetic order, so another form may come lower under strain. Dipoles come from the stress less the perfect supercell's, averaged over the defect's own symmetry. Charged formation energies have Kumagai and Oba's correction, with r²SCAN's static permittivity and its slope in the strain. Their dipoles take the band edge's own slope, in place of the program's estimated offset.", "known_error": "Against measurements, and as a share of their mean size, HSE06 missed the volumes of 12 dopants in Si, Ge, GaAs and diamond by 20% on average, the pressure shifts of 16 levels in Si, Ge, GaAs and InP by 19%, and the traceless dipoles of 6 defects in Si and diamond by 26%, with every clear sign right. Most of those levels' shifts are largely the band's own. No other host was checked, and so no oxide or nitride.", "definitions": "Strain and stress are positive in tension. The conventional cell's a lies along x and its b in the plane of x and y, and tensors are listed as xx, yy, zz, yz, xz and xy. The elastic dipole is minus the formation energy's slope in the strain, with the atoms' chemical potentials fixed. The relaxation volume is that energy's slope in the pressure, where 1 Å³ is 6.24 meV/GPa. It's the crystal's change of volume at a fixed number of sites. An atom's listed neighbours are only its nearest, and may leave out bonds that are over about a tenth longer. A charged defect's values depend on where its electrons go, and have the Fermi level tied to the valence band's top unless they name the conduction band. Where a strain splits either edge, dipoles and slopes take its mean, while the series takes the highest valence state and the lowest conduction one. Under biaxial strain the crystal is a film on the named plane with a free face, and under uniaxial stress a bar along the named direction with free sides, both by linear elasticity. Slopes are for the printed orientation under each equivalent plane or direction. The series takes at each sign the one that lowers the energy most, as if the defect could turn. Each charge is oriented and turned by itself, so the difference of two charges' printed slopes needn't be a level's. The values hold only for the printed form and its copies under the host's symmetry. Any form on an unlike site or along an unlike bond (basal instead of along c, or the reverse) wasn't strained, though it can lie close in energy and have slopes of the other sign.", "notes": [], "host_crystal": {"space_group": "P6_3mc", "a_b_c_Å": {"HSE06": [3.105, 3.105, 4.968], "DD-r²SCAN": [3.094, 3.094, 4.951], "r²SCAN": [3.107, 3.107, 4.979]}, "volume_per_atom_Å3": {"HSE06": 10.37, "DD-r²SCAN": 10.26, "r²SCAN": 10.41}, "bulk_modulus_GPa": {"HSE06": 212, "DD-r²SCAN": 220, "r²SCAN": 210}, "elastic_constants_in_HSE06_GPa": {"C11": 406, "C12": 140, "C13": 110, "C33": 381, "C44": 123, "C66": 133}, "band_gap_eV": {"HSE06": 5.62, "DD-r²SCAN": 6.79, "r²SCAN": 4.91}, "gap_under_pressure_meV_per_GPa": {"HSE06": 43.7, "DD-r²SCAN": 43.8, "r²SCAN": 42.1, "G₀W₀": 47.5}, "dipole_to_add_per_unit_charge_for_the_conduction_band_in_HSE06_eV": [12.2, 12.2, 4.4, 0.0, 0.0, 0.0]}, "states": [{"charge": 1, "net_spin_μB": 0, "structure_in_HSE06": {"point_group_within_0.1_Å": "m", "in_words": "One O has 3 Al at 1.89 to 1.92 Å and 1 Y at 2.19 Å, and lies 0.38 Å from a site of N, which in the perfect crystal has 4 neighbours at a mean 1.89 Å. One Y has 3 N at 2.13 to 2.18 Å, 1 O at 2.19 Å, 1 N at 2.85 Å and 2 Al at 3.08 Å, and lies on a site of Al, which in the perfect crystal has 4 neighbours at a mean 1.89 Å.", "nearest_atoms_Å": ["Y 0.91 0.53 0.32", "O -0.91 -0.53 -0.31", "Al -0.67 -2.26 0.41", "Al -2.28 0.55 0.41", "Al -0.68 -0.40 -2.22", "N 2.71 -0.46 -0.25", "N 0.96 2.58 -0.25", "N 0.95 0.55 2.50", "N 0.93 0.54 -2.54", "Al 0.95 2.42 -2.11", "Al 2.57 -0.39 -2.11"]}, "Bader_charges_and_volumes_in_HSE06": "O -1.72 e and 13.5 Å³; Y +2.03 e and 12.6 Å³; the perfect host's Al +2.48 e and 3.7 Å³; the perfect host's N -2.48 e and 17.0 Å³", "elastic_dipole_eV": {"HSE06": [14.5, 12.2, 15.7, 0.9, 1.6, 1.9], "DD-r²SCAN": [15.1, 12.7, 16.2, 1.0, 1.7, 2.1], "r²SCAN": [14.6, 12.3, 16.1, 0.9, 1.6, 2.0]}, "relaxation_volume_Å3": {"HSE06": 10.8, "DD-r²SCAN": 10.7, "r²SCAN": 11.1}, "relaxation_volume_with_the_Fermi_level_at_the_conduction_band_Å3": {"HSE06": 17.8, "DD-r²SCAN": 17.8, "r²SCAN": 17.8}, "slopes_of_the_formation_energy": {"meV_per_%_of_biaxial_strain": {"(0 0 1)": {"HSE06": -177, "DD-r²SCAN": -187, "r²SCAN": -181}}, "meV_per_%_of_strain_under_uniaxial_stress": {"[1 0 0], [1 1 0]": {"HSE06": -77, "DD-r²SCAN": -82, "r²SCAN": -79}, "[0 1 0]": {"HSE06": -34, "DD-r²SCAN": -36, "r²SCAN": -35}}}}, {"charge": -1, "net_spin_μB": 0, "structure_in_HSE06": {"point_group_within_0.1_Å": "m", "in_words": "One O lies between the sites, with 2 Al at 1.77 Å, 1 Al at 1.93 Å and 1 Y at 2.17 Å. One Y has 3 N at 2.16 to 2.30 Å, 1 O at 2.17 Å, 1 Al at 2.86 Å and 3 Al at 3.02 to 3.13 Å, and lies 0.26 Å from a site of Al, which in the perfect crystal has 4 neighbours at a mean 1.89 Å. A site of N, which in the perfect crystal has 4 neighbours at a mean 1.89 Å, is empty, with 1 Y at 1.70 Å and 3 Al at 1.96 to 2.05 Å from its middle.", "nearest_atoms_Å": ["O 0.00 -0.81 0.59", "Y 0.00 1.24 -0.12", "Al 1.62 -1.42 0.24", "Al -1.62 -1.43 0.25", "Al 0.00 -0.51 2.50", "Al 0.01 -0.44 -2.44", "N 1.77 2.39 -0.57", "N -1.77 2.39 -0.57", "N 0.00 1.36 2.18", "Al 1.61 2.31 -2.43", "Al -1.61 2.31 -2.43"]}, "Bader_charges_and_volumes_in_HSE06": "O -1.78 e and 12.1 Å³; Y +1.88 e and 12.9 Å³", "elastic_dipole_eV": {"HSE06": [27.5, 26.0, 17.8, -5.4, 0.0, 0.0], "DD-r²SCAN": [28.6, 27.2, 18.6, -5.8, 0.0, 0.0], "r²SCAN": [27.6, 26.0, 17.6, -5.6, 0.0, 0.0]}, "relaxation_volume_Å3": {"HSE06": 17.7, "DD-r²SCAN": 17.7, "r²SCAN": 17.8}, "relaxation_volume_with_the_Fermi_level_at_the_conduction_band_Å3": {"HSE06": 10.7, "DD-r²SCAN": 10.7, "r²SCAN": 11.1}, "slopes_of_the_formation_energy": {"meV_per_%_of_biaxial_strain": {"(0 0 1)": {"HSE06": -432, "DD-r²SCAN": -453, "r²SCAN": -439}}, "meV_per_%_of_strain_under_uniaxial_stress": {"[1 0 0]": {"HSE06": -163, "DD-r²SCAN": -170, "r²SCAN": -166}, "[1 1 0], [0 1 0]": {"HSE06": -149, "DD-r²SCAN": -156, "r²SCAN": -151}}}}], "levels": [{"transition": "(+1/-1)", "above_the_valence_band_eV": {"HSE06": 5.01, "DD-r²SCAN": 5.64, "r²SCAN": 4.48}, "growth_of_its_distance_from_the_valence_band_meV_per_GPa": {"HSE06": 22, "DD-r²SCAN": 22, "r²SCAN": 21}, "growth_of_its_distance_from_the_conduction_band_meV_per_GPa": {"HSE06": 22, "DD-r²SCAN": 22, "r²SCAN": 21}}], "agreement_of_the_methods": "Each of the defect's volumes and slopes has 3 methods. Of the 12 that aren't close to zero, they agree on every sign, and their range is a median 4% of the largest size. They agree on the order of the charges' volumes.", "series_in_HSE06": {"hydrostatic_pressure": {"volume_change_%": [-1.5, 0.0, 1.5], "pressure_GPa": [3.27, 0.0, -3.08], "band_gap_eV": [5.761, 5.623, 5.485], "charge_+1": {"change_in_formation_energy_meV": [216, 0, -210], "the_same_at_the_conduction_band_meV": [354, 0, -348], "mean_distance_from_O_to_its_3_nearest_Al_Å": [1.889, 1.901, 1.912], "mean_distance_from_Y_to_its_3_nearest_N_Å": [2.141, 2.149, 2.158]}, "charge_-1": {"change_in_formation_energy_meV": [354, 0, -348], "mean_distance_from_O_to_its_3_nearest_Al_Å": [1.813, 1.821, 1.83], "mean_distance_from_Y_to_its_3_nearest_N_Å": [2.199, 2.208, 2.216]}, "(+1/-1)_above_the_valence_band_eV": [5.077, 5.009, 4.94]}, "biaxial_strain_on_(0 0 1)": {"strain_%": [-2.0, -1.0, 0.0, 1.0, 2.0], "stress_GPa": [-10.51, -5.05, 0.0, 4.65, 8.92], "volume_change_per_unit_strain": 1.42, "band_gap_eV": [6.014, 5.84, 5.623, 5.405, 5.189], "rise_of_the_valence_top_beyond_its_mean_slope_meV": [28, -2, 0, -4, -15], "charge_+1": {"change_in_formation_energy_meV": [364, 171, 0, -184, -378], "the_same_at_the_conduction_band_meV": [755, 388, 0, -401, -811], "mean_distance_from_O_to_its_3_nearest_Al_Å": [1.884, 1.892, 1.901, 1.909, 1.919], "mean_distance_from_Y_to_its_3_nearest_N_Å": [2.13, 2.139, 2.149, 2.16, 2.171]}, "charge_-1": {"change_in_formation_energy_meV": [827, 433, 0, -431, -857], "mean_distance_from_O_to_its_3_nearest_Al_Å": [1.817, 1.818, 1.821, 1.825, 1.831], "mean_distance_from_Y_to_its_3_nearest_N_Å": [2.185, 2.196, 2.208, 2.219, 2.231]}, "(+1/-1)_above_the_valence_band_eV": [5.24, 5.14, 5.009, 4.885, 4.769]}, "uniaxial_stress_along_[1 0 0]_unless_another_is_named": {"strain_%": [-1.0, 0.0, 1.0], "stress_GPa": [-3.53, 0.0, 3.35], "volume_change_per_unit_strain": 0.51, "band_gap_eV": [5.698, 5.623, 5.544], "charge_+1": {"direction": ["[0 1 0]", null, "[1 0 0]"], "change_in_formation_energy_meV": [29, 0, -81], "the_same_at_the_conduction_band_meV": [105, 0, -159], "mean_distance_from_O_to_its_3_nearest_Al_Å": [1.893, 1.901, 1.901], "mean_distance_from_Y_to_its_3_nearest_N_Å": [2.146, 2.149, 2.153]}, "charge_-1": {"direction": ["[1 1 0]", null, "[1 0 0]"], "change_in_formation_energy_meV": [145, 0, -166], "mean_distance_from_O_to_its_3_nearest_Al_Å": [1.821, 1.821, 1.825], "mean_distance_from_Y_to_its_3_nearest_N_Å": [2.204, 2.208, 2.211]}, "(+1/-1)_above_the_valence_band_eV": [5.066, 5.009, 4.966]}}, "run_times": ["HSE06 relaxation and search for lower states of the perfect supercell, in the DFT code (160 atoms): 27 s on one H200.", "HSE06 relaxation and search for lower states, in the DFT code, 2 runs (160 atoms): 27 to 28 s each on one H100.", "HSE06 relaxations and searches for lower states under strain of the perfect supercell, in the DFT code, 4 runs (160 atoms): 36 to 61 s each on one H200.", "HSE06 relaxations and searches for lower states under strain of the perfect supercell, in the DFT code (160 atoms): 39 s on one H100.", "HSE06 relaxations and searches for lower states under strain, in the DFT code, 2 runs (160 atoms): 155 to 241 s each on one H100.", "DD-r²SCAN relaxation and search for lower states of the perfect supercell, in the DFT code (160 atoms): 27 s on one H200.", "DD-r²SCAN relaxation and search for lower states, in the DFT code, 2 runs (160 atoms): 31 to 37 s each on one H100.", "r²SCAN relaxation and search for lower states of the perfect supercell, in the DFT code (160 atoms): 79 s on 8 vCPUs (AMD EPYC).", "r²SCAN relaxation and search for lower states, in the DFT code, 2 runs (160 atoms): 158 to 207 s each on 8 vCPUs (AMD EPYC)."]}